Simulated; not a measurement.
{"title": "Br dissolved in RhAl, between its sites and at its vacancies", "series": ["Br in intermetallic compounds, at vacancies", "Br in intermetallic compounds, between the sites", "Light impurities in RhAl, at Al vacancies", "Light impurities in RhAl, at Rh vacancies", "Light impurities in RhAl, between the sites"], "method": "Plane-wave PAW DFT in VASP 6.6.1, in a neutral periodic cell of the ideal crystal, of fixed size, with no spin–orbit coupling. The supercells have no spin, though PBEsol tested the guest's main structures for a moment. The learned potentials PET-OMat-S 1.0 and PET-MAD-S 1.6 proposed structures and shaped the optimiser's steps, and give none of the values. r²SCAN relaxed them with quicker settings: a coarse 2×2×2 k-mesh, a smearing of 0.2 eV, a cutoff of 400 eV, and softer PAW datasets, some with fewer semicore shells. Those also gave the guest's force constants, by central differences with the host held still. Its final energies are single points at 500 eV, with the recommended or harder datasets, on a 5×5×5 mesh in the coarse mesh's density (Harris's energy), extrapolated from a smearing of 0.1 eV to none. For those each structure was given any symmetry that it had within 0.1 Å, and stretched to those datasets' lattice, which was relaxed at 800 eV. r²SCAN+rVV10, PBEsol and RPBE gave single points at those structures on the coarse mesh, stretched to each one's own lattice (for r²SCAN+rVV10 only to first order, by the pressure), and take r²SCAN's correction for the mesh and its force constants. Each relaxed its own gases and elements.", "search": "Each potential relaxed the guest from starts all over the crystal and within 2.8 Å of each vacancy, and shook the lowest forms. Forms with a neighbour of another element in the vacancy, and the guest at that neighbour's site, were also sought. r²SCAN screened the unlike low ones by single points, and relaxed the likeliest. A lower form can be missed, and the guest meets no other defect or guest. Twenty random cases were searched again, harder and from another seed but with the same potentials. They gave no lower interstitial, and one trap that was 0.04 eV lower. ", "definitions": "A solution energy is that of putting one guest atom in the crystal, in the lowest form found, and is positive where that costs energy. It's static unless it has the zero-point energies, of the guest and the gas alone. At a vacancy the guest may take the empty site or lie beside it, and the removed atom joins its own pure element (face-centred cubic Al; face-centred cubic Rh), so those energies are lower in a crystal that is poor in that element, and the sites are not for one equilibrium. A binding energy is that gained when an interstitial guest meets a vacancy that is already there. A solubility is the guests per host atom in equilibrium with 1 bar of each named gas, for an ideal gas and guests that don't meet. Above about −2 it only says how far the guest's activity must fall for the solution to be dilute, and any compound that the guest forms with the host would cap it. Values at a temperature count the guest's own harmonic vibrations and its equivalent places, but not the host's vibrations, expansion, melting or changes of phase, which can be worth a decade or two. A relaxation volume is the defect's swelling of the crystal at a fixed shape: the rise in the cell's pressure times its volume, over the bulk modulus for an even scaling of the perfect crystal. A free crystal's can differ much where the crystal is anisotropic or its atoms shift under pressure, and a small one even in sign. The strain energy is roughly what the even swelling would release, and hasn't been taken off.", "known_errors": "We found no sound measurement for this sort of guest and host, so these values are unchecked. In tests, a still finer mesh moved solution and binding energies by up to 0.07 eV (6%) in eight cases, harder datasets at 600 eV by up to 0.04 eV (1%) in six, and a self-consistent density moved five solution energies by up to 0.03 eV (1%). Seventeen metals' vacancies were within 3% of a second program's. The fine mesh's own correction can be 0.6 eV (20 to 60%), so the other methods, which borrow it, aren't wholly independent. The cell's size wasn't tested. Relaxation volumes come from the coarse mesh, and were up to 12% off for five interstitials, and probably about 20% for copper's vacancy, though one doubtful test gave 50%.", "doubts": ["Some of these results are doubtful; see the notes after them."], "host": {"name": "RhAl", "structure": "CsCl type", "space_group": "Pm-3m (221)", "r²SCAN lattice constants, Å": [2.979, 2.979, 2.979], "r²SCAN bulk modulus, under a uniform stretch with no relaxation, GPa": 214, "supercell": "108 sites, about 13 Å or more from their images", "formation energy, eV per atom": {"r²SCAN": -1.17, "r²SCAN+rVV10": -1.16, "PBEsol": -1.09, "RPBE": -1.07}, "r²SCAN mean Bader charges, e": {"Rh": -2.08, "Al": 2.08}}, "forms": {"as an interstitial": {"solution energy, eV": {"from Br₂ gas": {"static": {"r²SCAN": 9.47, "r²SCAN+rVV10": 9.44, "PBEsol": 8.74, "RPBE": 8.82}, "with zero-point energies": {"r²SCAN": 9.51, "r²SCAN+rVV10": 9.47, "PBEsol": 8.78, "RPBE": 8.85}}, "from HBr, leaving H₂": {"static": {"r²SCAN": 10.01, "r²SCAN+rVV10": 9.97, "PBEsol": 9.27, "RPBE": 9.29}, "with zero-point energies": {"r²SCAN": 10.03, "r²SCAN+rVV10": 9.99, "PBEsol": 9.29, "RPBE": 9.31}}}, "agreement": "r²SCAN, r²SCAN+rVV10, PBEsol and RPBE put the static solution energy from Br₂ gas from 8.74 to 9.47 eV, a spread of 8% of r²SCAN's value.", "log₁₀ of the solubility in this form": {"under Br₂": {"100 °C": {"r²SCAN": -132.7, "r²SCAN+rVV10": -132.2, "PBEsol": -122.9, "RPBE": -123.9}, "400 °C": {"r²SCAN": -75.5, "r²SCAN+rVV10": -75.2, "PBEsol": -70.0, "RPBE": -70.6}, "800 °C": {"r²SCAN": -48.9, "r²SCAN+rVV10": -48.7, "PBEsol": -45.5, "RPBE": -45.8}}, "under HBr and H₂": {"100 °C": {"r²SCAN": -140.4, "r²SCAN+rVV10": -139.8, "PBEsol": -130.4, "RPBE": -130.7}, "400 °C": {"r²SCAN": -80.0, "r²SCAN+rVV10": -79.6, "PBEsol": -74.4, "RPBE": -74.6}, "800 °C": {"r²SCAN": -51.8, "r²SCAN+rVV10": -51.6, "PBEsol": -48.4, "RPBE": -48.5}}}, "r²SCAN's lowest form": {"form": "The guest lies 1.55 Å from the nearest site, which is one of Al.", "guest's nearest atoms' distances, Å": {"Al": [2.19, 2.19], "Rh": [2.28, 2.44, 2.44, 2.66]}, "guest's Bader charge, e": -0.82, "guest's Bader volume, Å³": 16.4, "quanta of the guest's vibrations, meV": [22, 32, 38], "relaxation volume, Å³": 33.9, "strain energy of the fixed cell, eV": 0.54, "atoms around the guest (x y z from it, Å)": "Al 0.40 0.40 -2.11; Al 0.40 0.40 2.11; Rh -1.61 -1.61 0.00; Rh -1.28 2.08 0.00; Rh 2.08 -1.28 0.00; Rh 1.88 1.88 0.00; Al -2.71 0.28 1.46; Al 0.28 -2.71 1.46; Al -2.71 0.28 -1.46; Al 0.28 -2.71 -1.46; Rh -1.23 -1.23 3.00; Rh -1.23 -1.23 -3.00"}}, "at the Al vacancy": {"lone vacancy's formation energy, eV": {"r²SCAN": 2.05, "r²SCAN+rVV10": 2.14, "PBEsol": 2.15, "RPBE": 1.8}, "solution energy, with the making of the vacancy, eV": {"from Br₂ gas": {"static": {"r²SCAN": 5.78, "r²SCAN+rVV10": 5.62, "PBEsol": 4.9, "RPBE": 5.28}, "with zero-point energies": {"r²SCAN": 5.8, "r²SCAN+rVV10": 5.64, "PBEsol": 4.92, "RPBE": 5.3}}, "from HBr, leaving H₂": {"static": {"r²SCAN": 6.33, "r²SCAN+rVV10": 6.15, "PBEsol": 5.43, "RPBE": 5.76}, "with zero-point energies": {"r²SCAN": 6.32, "r²SCAN+rVV10": 6.15, "PBEsol": 5.43, "RPBE": 5.76}}}, "binding energy, eV": {"static": {"r²SCAN": 5.74, "r²SCAN+rVV10": 5.95, "PBEsol": 5.99, "RPBE": 5.33}, "with zero-point energies": {"r²SCAN": 5.76, "r²SCAN+rVV10": 5.97, "PBEsol": 6.01, "RPBE": 5.35}}, "agreement": "r²SCAN, r²SCAN+rVV10, PBEsol and RPBE put the static binding energy from 5.33 to 5.99 eV, a spread of 11% of r²SCAN's value.", "log₁₀ of the vacancies per host atom that would trap half of the guests": {"100 °C": {"r²SCAN": -77.5, "r²SCAN+rVV10": -80.3, "PBEsol": -80.9, "RPBE": -72.0}, "400 °C": {"r²SCAN": -42.9, "r²SCAN+rVV10": -44.5, "PBEsol": -44.8, "RPBE": -39.9}, "800 °C": {"r²SCAN": -26.9, "r²SCAN+rVV10": -27.9, "PBEsol": -28.1, "RPBE": -25.0}}, "in r²SCAN": {"form": "The guest is on a site of Al, 0.0 Å from its centre.", "guest's nearest atoms' distances, Å": {"Rh": [2.7, 2.7, 2.7, 2.7, 2.7, 2.7, 2.7, 2.7], "Al": [3.0, 3.0, 3.0, 3.0, 3.0, 3.0]}, "guest's Bader charge, e": -0.36, "guest's Bader volume, Å³": 15.9, "quanta of the guest's vibrations, meV": [17, 17, 17], "relaxation volume, Å³": 10.4, "strain energy of the fixed cell, eV": 0.05, "atoms around the guest (x y z from it, Å)": "Rh 1.56 -1.56 -1.56; Rh -1.56 1.56 -1.56; Rh 1.56 1.56 1.56; Rh -1.56 -1.56 -1.56; Rh 1.56 -1.56 1.56; Rh -1.56 1.56 1.56; Rh -1.56 -1.56 1.56; Rh 1.56 1.56 -1.56; Al 0.00 -3.00 0.00; Al 0.00 0.00 3.00; Al -3.00 0.00 0.00; Al 0.00 0.00 -3.00; Al 3.00 0.00 0.00; Al 0.00 3.00 0.00"}}, "at the Rh vacancy": {"lone vacancy's formation energy, eV": {"r²SCAN": 1.96, "r²SCAN+rVV10": 2.02, "PBEsol": 1.9, "RPBE": 1.78}, "solution energy, with the making of the vacancy, eV": {"from Br₂ gas": {"static": {"r²SCAN": 6.2, "r²SCAN+rVV10": 6.03, "PBEsol": 5.32, "RPBE": 5.78}, "with zero-point energies": {"r²SCAN": 6.21, "r²SCAN+rVV10": 6.04, "PBEsol": 5.33, "RPBE": 5.79}}, "from HBr, leaving H₂": {"static": {"r²SCAN": 6.74, "r²SCAN+rVV10": 6.56, "PBEsol": 5.85, "RPBE": 6.25}, "with zero-point energies": {"r²SCAN": 6.73, "r²SCAN+rVV10": 6.55, "PBEsol": 5.84, "RPBE": 6.25}}}, "binding energy, eV": {"static": {"r²SCAN": 5.24, "r²SCAN+rVV10": 5.43, "PBEsol": 5.32, "RPBE": 4.82}, "with zero-point energies": {"r²SCAN": 5.26, "r²SCAN+rVV10": 5.45, "PBEsol": 5.35, "RPBE": 4.85}}, "agreement": "r²SCAN, r²SCAN+rVV10, PBEsol and RPBE put the static binding energy from 4.82 to 5.43 eV, a spread of 12% of r²SCAN's value.", "log₁₀ of the vacancies per host atom that would trap half of the guests": {"100 °C": {"r²SCAN": -71.0, "r²SCAN+rVV10": -73.6, "PBEsol": -72.1, "RPBE": -65.4}, "400 °C": {"r²SCAN": -39.4, "r²SCAN+rVV10": -40.9, "PBEsol": -40.1, "RPBE": -36.3}, "800 °C": {"r²SCAN": -24.8, "r²SCAN+rVV10": -25.7, "PBEsol": -25.2, "RPBE": -22.9}}, "in r²SCAN": {"form": "The guest is on a site of Rh, 0.0 Å from its centre.", "guest's nearest atoms' distances, Å": {"Al": [2.67, 2.67, 2.67, 2.67, 2.67, 2.67, 2.67, 2.67], "Rh": [3.05, 3.05, 3.05, 3.05, 3.05, 3.05]}, "guest's Bader charge, e": -1.06, "guest's Bader volume, Å³": 19.7, "quanta of the guest's vibrations, meV": [14, 14, 14], "relaxation volume, Å³": 11.3, "strain energy of the fixed cell, eV": 0.06, "atoms around the guest (x y z from it, Å)": "Al -1.54 1.54 1.54; Al 1.54 -1.54 1.54; Al -1.54 -1.54 -1.54; Al -1.54 -1.54 1.54; Al 1.54 1.54 -1.54; Al 1.54 1.54 1.54; Al -1.54 1.54 -1.54; Al 1.54 -1.54 -1.54; Rh 0.00 0.00 3.05; Rh -3.05 0.00 0.00; Rh 0.00 -3.05 0.00; Rh 0.00 3.05 0.00; Rh 0.00 0.00 -3.05; Rh 3.05 0.00 0.00"}}}, "notes_on_the_results": {"doubts": ["The fixed cell holds 0.54 eV of strain with the lowest interstitial, and in a larger one its energy would probably be lower by half of that or more."]}, "run_times": ["a perfect crystal, relaxed in r²SCAN in VASP, 4 runs (1 to 2 atoms): 44 to 87 s each on 32 vCPUs (AMD EPYC, Intel Xeon).", "a perfect crystal, relaxed in PBEsol in VASP, 3 runs (1 to 2 atoms): 27 to 45 s each on 32 vCPUs (AMD EPYC).", "a perfect crystal, relaxed in RPBE in VASP, 3 runs (1 to 2 atoms): 27 to 59 s each on 32 vCPUs (AMD EPYC).", "a perfect crystal, relaxed in r²SCAN+rVV10 in VASP, 3 runs (1 to 2 atoms): 52 to 92 s each on 32 vCPUs (AMD EPYC).", "a reference gas, relaxed in r²SCAN in VASP, with its vibrations, 3 runs (2 atoms): 171 to 225 s each on 16 vCPUs (AMD EPYC).", "a reference gas, relaxed in PBEsol in VASP, with its vibrations, 3 runs (2 atoms): 78 to 195 s each on 16 vCPUs (AMD EPYC).", "a reference gas, relaxed in RPBE in VASP, with its vibrations, 3 runs (2 atoms): 80 to 177 s each on 16 vCPUs (AMD EPYC).", "a reference gas, relaxed in r²SCAN+rVV10 in VASP, with its vibrations, 3 runs (2 atoms): 389 to 766 s each on 16 vCPUs (AMD EPYC).", "single points in r²SCAN and r²SCAN+rVV10 in VASP, with Bader charges by critic2, and r²SCAN's levels on the fine mesh, 7 runs (107 to 109 atoms): 2,044 to 5,892 s each on 32 vCPUs (AMD EPYC, Intel Xeon).", "a PBEsol single point in VASP, on the coarse mesh, 7 runs (107 to 109 atoms): 515 to 939 s each on 16 vCPUs (AMD EPYC, Intel Xeon).", "a RPBE single point in VASP, on the coarse mesh, 7 runs (107 to 109 atoms): 610 to 1,059 s each on 16 vCPUs (AMD EPYC, Intel Xeon).", "a search for forms and paths with the learned potential PET-OMat-S 1.0, which only proposes structures (109 atoms): 541 s on 8 vCPUs (AMD EPYC).", "a search for forms and paths with the learned potential PET-MAD-S 1.6, which only proposes structures (109 atoms): 343 s on 8 vCPUs (Intel Xeon).", "the choice of the next runs, with any further paths from the learned potential PET-OMat-S 1.0, 3 runs: 2 to 3 s each on 4 vCPUs (AMD EPYC, Intel Xeon).", "a r²SCAN single point in VASP, to screen a proposed structure, 7 runs (107 to 109 atoms): 475 to 922 s each on 16 vCPUs (AMD EPYC, Intel Xeon).", "a r²SCAN relaxation in VASP, with the guest's force constants, 4 runs (108 to 109 atoms): 1,073 to 2,630 s each on 32 vCPUs (AMD EPYC, Intel Xeon).", "a r²SCAN search for a saddle in VASP, with the guest's force constants and a descent to its ends (109 atoms): 2,022 s on 32 vCPUs (Intel Xeon).", "PBEsol single points in VASP, with and without spin, 4 runs (108 to 109 atoms): 947 to 1,289 s each on 16 vCPUs (AMD EPYC, Intel Xeon).", "a search for single sites' forms with the learned potential PET-MAD-S 1.6, which only proposes structures, 2 runs (107 atoms): 207 to 597 s each on 4 vCPUs (AMD EPYC).", "a search for single sites' forms with the learned potential PET-OMat-S 1.0, which only proposes structures, 2 runs (107 atoms): 274 to 475 s each on 4 vCPUs (AMD EPYC).", "a r²SCAN relaxation in VASP, 2 runs (107 atoms): 581 to 623 s each on 32 vCPUs (AMD EPYC, Intel Xeon).", "a search for the guest's forms at a vacancy with the learned potential PET-OMat-S 1.0, which only proposes structures, 4 runs (108 atoms): 84 to 111 s each on 8 vCPUs (AMD EPYC, Intel Xeon).", "a search for the guest's forms at a vacancy with the learned potential PET-MAD-S 1.6, which only proposes structures, 2 runs (108 atoms): 188 to 229 s each on 8 vCPUs (AMD EPYC)."]}